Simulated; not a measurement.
{"reaction": "RuCl4 + SiH2Cl2 → RuH(SiHCl2)Cl4", "what": "Oxidative addition in the gas: the metal inserts into the Si–H bond of SiH2Cl2.", "about": "One reaction of two uncharged molecules in the gas. The first is a precursor for atomic layer or chemical vapour deposition, a fragment of one or the product of its earlier exchanges, and the other a co-reactant, etchant, by-product or radical that it may meet. Such reactions run where doses overlap, and are only analogues of those on a surface. The reaction was listed by rule, so the same pair may react faster in another way, and its molecules may never have been made. Each is taken as a monomer, though some, such as BH3 and many of Al's, dimerise. Formulas show which atoms are joined, and no multiple bonds.", "method": {"program": "PySCF 2.15.1, in Gaussian basis sets with density fitting. Elements beyond Kr have scalar-relativistic core potentials, and lighter ones no relativity.", "search": "The learned potential OrbMol-v2 searched each molecule's shapes, conformers and spins. It sought the path from random guesses with the bonds half made, and by drawing the free molecules together, and followed each saddle down on both sides. Isomers of one complex are taken to interconvert freely.", "structures": "The lowest few forms of each molecule and the lowest path's saddles were relaxed in ωB97X-D3(BJ), in def2-TZVP with def2-SVP on C and H. So were that path's intermediates, and the reactants' complex and the deepest one where the potential binds them by over 34 kJ/mol, in one whole spin. That functional also gave the harmonic vibrations (by finite differences), the dipoles, the Mayer bond orders and the Hirshfeld charges, whose free atoms are spherical, spin-restricted Hartree–Fock ones."}, "no_result": "No minimum was found in which RuH(SiHCl2)Cl4 stays as it's written. In ωB97X-D3(BJ) the lowest of its 6 starts relaxed to a form in which a new Cl–H bond has formed and a ligand has left the Ru. So no path was sought.", "run_times": ["search over shapes, conformers and spins, with the learned potential OrbMol-v2, 3 runs (5 to 10 atoms): 13 to 56 s each on 4 vCPUs (AMD EPYC, Intel Xeon).", "ωB97X-D3(BJ) relaxations and vibrations, and single points in four functionals, in PySCF, 2 runs (5 to 10 atoms): 3,400 to 13,907 s each on 16 vCPUs (AMD EPYC).", "ωB97X-D3(BJ) relaxations and vibrations, and single points in four functionals, in PySCF (5 atoms): 66 s on 4 vCPUs (AMD EPYC)."]}